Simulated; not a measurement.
{"formula": "Y3Pd4Ge6", "space_group": "P2_1/m", "property": "Bader charges", "method": {"name": "r²SCAN, with Bader's analysis of the density", "program": "our DFT code", "known_error": "In our tests on over 100 crystals, our DFT code's and VASP's mean charges of an element differed by 0.01 e in the median, and by about 0.3 e at most, in perchlorates, where our DFT code's match a calculation with all the electrons."}, "notes": ["Sites are numbered by element in the order of the structure's list, and are given only where an element's atoms differ by 0.05 e or more.", "A Bader charge is not an oxidation state: in a salt it's usually smaller, and in an alloy it also counts how the atoms share the space.", "Our own script averages the atoms' charges, and gives any maximum of the density on a bond between two like atoms of a non-metal or metalloid to those atoms.", "Electrons between the atoms, as in an electride, count as an atom's unless the density has a maximum there."], "structure": {"cell": {"a": 8.795, "b": 4.344, "c": 13.085, "beta": 99.77}, "sites": [["Y", "2e", 0.0597, 0.25, 0.3169], ["Y", "2e", 0.5965, 0.25, 0.3149], ["Y", "2e", 0.7653, 0.25, 0.0608], ["Pd", "2e", 0.1531, 0.25, 0.5855], ["Pd", "2e", 0.4653, 0.25, 0.8783], ["Pd", "2e", 0.6441, 0.25, 0.608], ["Pd", "2e", 0.973, 0.25, 0.8776], ["Ge", "2e", 0.1227, 0.25, 0.0739], ["Ge", "2e", 0.1939, 0.25, 0.776], ["Ge", "2e", 0.3802, 0.25, 0.4934], ["Ge", "2e", 0.4142, 0.25, 0.074], ["Ge", "2e", 0.698, 0.25, 0.7933], ["Ge", "2e", 0.8701, 0.25, 0.5101]], "relaxed_in": "r²SCAN", "starting_structure": "a guess, made by putting other elements into another crystal's structure, and relaxing or resizing it with learned potentials"}, "values": {"mean_charges_e": {"Y": 1.75, "Pd": -0.94, "Ge": -0.25}, "charges_of_unlike_sites_e": {"Y1": 1.77, "Y2": 1.78, "Y3": 1.69, "Ge1": -0.21, "Ge2": -0.86, "Ge3": -0.03, "Ge4": -0.22, "Ge5": 0.0, "Ge6": -0.16}, "mean_basin_volumes_Å3": {"Y": 16.1, "Pd": 20.7, "Ge": 19.2}}, "ground_state": {"method": "r²SCAN", "program": "our DFT code", "energy_above_hull_meV_per_atom": 33, "magnetic_order": "none"}, "run_times": {"this_property": ["Our DFT code, r²SCAN single point with Bader charges (26 atoms, 192 k-points): 66 s on 16 vCPUs (Intel Xeon)."]}}